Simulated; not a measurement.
{"series": "Wet etching by water, helped by ethylenediamine, with 3 further water molecules: Si–N(SiH₃)₂, with NH₂ or OH on the centre", "what_changes": "the number of OH groups on the centre", "about": "These values are gathered from the members' own records, and the series may have further members that aren't given here. A pair of members is compared in the methods that have both. The methods disagree on it if two put it in opposite orders, each by more than any stated margin, and it's otherwise too close to tell if one is within that margin. Signs are counted likewise. A percentage is null where the mean size is within the margin. Agreement between methods doesn't show that they're right.", "quantities": [{"quantity": "the free-energy barrier at 25 °C, in kJ/mol, as the largest rise from the separate reactants, their complex or an intermediate", "methods_and_checks": ["Each cluster is a free molecule, whose name gives the bond that breaks after a dash, or as atoms 1 and 2 of its SMILES, and one step's rate isn't a film's etch rate. The functionals' values are def2-TZVPD single points by PySCF 2.15.1, in SMD water unless another continuum is named, on B3LYP-D4's structures, which a learned potential proposed, and with B3LYP-D4's vibrations. Any CCSD(T) is Psi4 1.11's DLPNO, with MP2's correction to the basis limit and ωB97M-V's solvation. The separate reactants are the cluster alone, and the etchant with its waters, each at 1 mol/L but for water, which is pure. Every method's barrier is along the path whose top is the lowest found by ωB97M-V, though it may start from a minimum beside that path, and every method's highest free energy is on that same path, which needn't be the lowest by the other methods. These calculations missed their check against measurements. ωB97M-V's barriers are 13 kJ/mol (17%) off on average for molecules in water, and order 49 of 53 clearly different pairs rightly, but its differences are about as far off as the measured ones are large. Against films' etch rates it's 27 kJ/mol (30%) off for Si, Ge and their compounds, and 44 (54%) too low for metals' oxides. It orders only 24 of 35 clear pairs of films rightly, and wrongly makes nitride faster than silica in dilute HF, and Ge slower than Si in H₂O₂.", "Water's own path also runs in such a bath, so a barrier above water's doesn't mean that this etchant slows the step."]}, {"quantity": "the path's highest free energy above the separate reactants at 25 °C, in kJ/mol", "methods_and_checks": ["Each cluster is a free molecule, whose name gives the bond that breaks after a dash, or as atoms 1 and 2 of its SMILES, and one step's rate isn't a film's etch rate. The functionals' values are def2-TZVPD single points by PySCF 2.15.1, in SMD water unless another continuum is named, on B3LYP-D4's structures, which a learned potential proposed, and with B3LYP-D4's vibrations. Any CCSD(T) is Psi4 1.11's DLPNO, with MP2's correction to the basis limit and ωB97M-V's solvation. The separate reactants are the cluster alone, and the etchant with its waters, each at 1 mol/L but for water, which is pure. Every method's barrier is along the path whose top is the lowest found by ωB97M-V, though it may start from a minimum beside that path, and every method's highest free energy is on that same path, which needn't be the lowest by the other methods. These calculations missed their check against measurements. ωB97M-V's barriers are 13 kJ/mol (17%) off on average for molecules in water, and order 49 of 53 clearly different pairs rightly, but its differences are about as far off as the measured ones are large. Against films' etch rates it's 27 kJ/mol (30%) off for Si, Ge and their compounds, and 44 (54%) too low for metals' oxides. It orders only 24 of 35 clear pairs of films rightly, and wrongly makes nitride faster than silica in dilute HF, and Ge slower than Si in H₂O₂.", "Water's own path also runs in such a bath, so a barrier above water's doesn't mean that this etchant slows the step."], "members": [{"member": "Si(NH₂)₃–N(SiH₃)₂", "ωB97M-V": 79.2, "PBE0-D3(BJ)": 69.4, "r²SCAN-D4": 59.3, "LC-ωPBE-D3(BJ)": 79.3, "ωB97M-V in C-PCM": 84.2}, {"member": "Si(OH)₃–N(SiH₃)₂", "ωB97M-V": 63.5, "PBE0-D3(BJ)": 59.3, "r²SCAN-D4": 51.7, "LC-ωPBE-D3(BJ)": 59.5, "ωB97M-V in C-PCM": 60.4}], "agreement": {"margin": 4.0, "all methods": {"on_each_member's_sign": {"agree": 2, "disagree": 0}, "on_each_pair's_order": {"agree": 1, "disagree": 0}}, "PBE0-D3(BJ) against ωB97M-V": {"on_each_member's_sign": {"agree": 2, "disagree": 0}, "on_each_pair's_order": {"agree": 1, "disagree": 0}, "mean_difference": -7.0, "mean_absolute_difference_as_percent_of_the_mean_size": 9.8, "mean_absolute_difference_in_changes_between_members_as_percent_of_their_mean_size": 35.7}, "r²SCAN-D4 against ωB97M-V": {"on_each_member's_sign": {"agree": 2, "disagree": 0}, "on_each_pair's_order": {"agree": 1, "disagree": 0}, "mean_difference": -15.9, "mean_absolute_difference_as_percent_of_the_mean_size": 22.2, "mean_absolute_difference_in_changes_between_members_as_percent_of_their_mean_size": 51.6}, "LC-ωPBE-D3(BJ) against ωB97M-V": {"on_each_member's_sign": {"agree": 2, "disagree": 0}, "on_each_pair's_order": {"agree": 1, "disagree": 0}, "mean_difference": -1.95, "mean_absolute_difference_as_percent_of_the_mean_size": 2.9, "mean_absolute_difference_in_changes_between_members_as_percent_of_their_mean_size": 26.1}, "ωB97M-V in C-PCM against ωB97M-V": {"on_each_member's_sign": {"agree": 2, "disagree": 0}, "on_each_pair's_order": {"agree": 1, "disagree": 0}, "mean_difference": 0.95, "mean_absolute_difference_as_percent_of_the_mean_size": 5.7, "mean_absolute_difference_in_changes_between_members_as_percent_of_their_mean_size": 51.6}}}]}